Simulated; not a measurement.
{"reaction": "GeH4 + Cl → GeH3 + HCl", "what": "Abstraction in the gas: Cl takes H from Ge.", "about": "One reaction of two uncharged molecules in the gas. The first is a precursor for atomic layer or chemical vapour deposition, a fragment of one or the product of its earlier exchanges, and the other a co-reactant, etchant, by-product or radical that it may meet. Such reactions run where doses overlap, and are only analogues of those on a surface. The reaction was listed by rule, so the same pair may react faster in another way, and its molecules may never have been made. Each is taken as a monomer, though some, such as BH3 and many of Al's, dimerise. Formulas show which atoms are joined, and no multiple bonds.", "method": {"program": "PySCF 2.15.1, in Gaussian basis sets with density fitting. Elements beyond Kr have scalar-relativistic core potentials, and lighter ones no relativity.", "search": "The learned potential OrbMol-v2 searched each molecule's shapes, conformers and spins. It sought the path from random guesses with the bonds half made, and by drawing the free molecules together, and followed each saddle down on both sides. Isomers of one complex are taken to interconvert freely.", "structures": "The lowest few forms of each molecule and the lowest path's saddles were relaxed in ωB97X-D3(BJ), in def2-TZVP with def2-SVP on C and H. So were that path's intermediates, and the reactants' complex and the deepest one where the potential binds them by over 34 kJ/mol, in one whole spin. That functional also gave the harmonic vibrations (by finite differences), the dipoles, the Mayer bond orders and the Hirshfeld charges, whose free atoms are spherical, spin-restricted Hartree–Fock ones.", "energies": "Single points on those structures in def2-TZVPD, with no counterpoise correction. ωB97M-V is the main method, and each molecule has the spin that is lowest in it. Open shells are unrestricted, and so is a singlet saddle, pair's complex or molecule with a partly filled d shell, where ωB97X-D3(BJ) finds that lower. Those states were tested for stability only in that functional, from which the others start. The d⁰ molecules of Cr, Ru and Os were tested too, unless a doubt says otherwise, but are taken as open shells only where all four functionals prefer that by 8 kJ/mol or more, since exact exchange favours it. Other singlet molecules are restricted and untested. r²SCAN has no exact exchange, and usually puts barriers too low. Spin–orbit coupling is left out, but for the levels of free O, OH and halogen atoms, which are from separate first-order PBE0 runs in our DFT code.", "CCSD(T)": "On restricted Hartree–Fock orbitals with a frozen core, in def2-TZVPP, plus MP2's change on going to def2-QZVPP. It isn't extrapolated to a complete basis. Transition metals' outer s and p shells, and the d shells of Ga to Br and In to I, are correlated in these valence bases with no counterpoise correction, which overbinds their saddles and complexes (by up to 26 kJ/mol, or 39%, in a few tests in MP2).", "thermal_terms": "Ideal gases at 1 bar, of rigid rotors with unscaled harmonic vibrations, each in one conformer. The entropy of modes under about 100 cm⁻¹ is damped by Grimme's formula. All the methods share these terms.", "rates": "Transition-state theory from the free reactants over each saddle, with Eckart's tunnelling. That is in series with their meeting, as hard spheres 5 Å across, and with the products' parting, by detailed balance with such a meeting (or for a single product, with its falling apart at kT/h). They're forward rates, in the limit of high pressure, with any complex in a steady state. An error of 10 kJ/mol changes one eightfold at 300 °C. The shared entropies' error can be tenfold too, and isn't in the spread."}, "known_errors": ["Against measurements on small molecules, ωB97M-V missed three of our five marks. Its reaction enthalpies are off by 7 kJ/mol on average (8%) in 27 cases with no transition metal, which passed, and by 20 (24%) in 14 with one, which missed. Its 16 rates of abstraction are off threefold on average, which passed. Its 12 other rates are off twentyfold, and their changes between like cases by 106%, which missed. The worst are its only two of transition metals: Ti(NMe2)4 with NH3 is ten million times too slow, for no known reason, and Fe(CO)4 with H2, which changes spin, 20,000 times too fast. Its 20 activation energies are off by 7 kJ/mol (42%), which missed. In that order CCSD(T), which lacks that Ti case, is off by 6%, 16%, elevenfold, eightfold and 21%. Four more cases have no calculated rate. Nearly all the rates are of silanes and germanes, and none is of Mo, W, Ru, Rh or Ir, nor of an exchange between centres, a silylation, an addition to an oxo or a transfer of O.", "In 47 random cases with a rate, most of them small, a separate search from other random starts gave one over ten times higher in 1 (2%), by 300,000 times, and over ten times lower in 2.", "DFT refines only the potential's lowest saddle for a stage, unless that fails. "], "molecules": {"GeH4": {"spin": "singlet", "reacting_bonds": ["Ge–H 1.53 Å, order 0.96"], "charges_e": ["Ge +0.24"], "dipole_D": 0.0, "symmetry_number": 12}, "Cl": {"spin": "doublet", "dipole_D": 0.0, "symmetry_number": 1}, "GeH3": {"spin": "doublet", "dipole_D": 0.02, "symmetry_number": 3}, "HCl": {"spin": "singlet", "reacting_bonds": ["Cl–H 1.28 Å, order 0.99"], "charges_e": ["Cl -0.13"], "dipole_D": 1.26, "symmetry_number": 1}}, "reaction_enthalpy_at_298_K_kJ_mol": {"ωB97M-V": -76.5, "PW6B95-D3(BJ)": -73.9, "PBE0-D3(BJ)": -78.2, "r²SCAN-D4": -81.5, "CCSD(T)": -67.2, "range": "14.3 kJ/mol, 19% of their mean size", "signs": "agree"}, "of_which_zero_point_kJ_mol": -7.5, "reaction_entropy_at_298_K_J_mol_K": 34.2, "ωB97M-V_reaction_free_energy_at_1_bar_kJ_mol": {"100 °C": -89.3, "200 °C": -92.8, "300 °C": -96.2, "400 °C": -99.6}, "paths": [{"whole_spin": "doublet", "tries": 72, "path": "The lowest found. A lower one may exist.", "stages": [{"no_barrier": "On the potential the free reactants can fall together into the products' complex with no barrier. ωB97X-D3(BJ) single points at 18 places on that approach, from +0 to -67 kJ/mol over those molecules in their lowest spins, show none over 4 kJ/mol, though one between two of them wouldn't show, and that functional and basis tend to bind more than ωB97M-V does."}]}], "rates": {"no_saddle": "The methods enter only by the reaction's free energy, so their agreement says nothing of the rate's error.", "°C": [100, 200, 300, 400], "log10_rate_constant_cm3_per_molecule_and_s": {"hard spheres": [-9.3, -9.3, -9.3, -9.2]}, "ωB97M-V_log10_chance_per_collision": [0.0, 0.0, 0.0, 0.0], "ωB97M-V_limited_at_300_°C_by": "the reactants' meeting, so this is only a ceiling, and the need to line up can make the real rate far lower"}, "run_times": ["search over shapes, conformers and spins, with the learned potential OrbMol-v2, 3 runs (2 to 5 atoms): 10 to 11 s each on 4 vCPUs (AMD EPYC, Intel Xeon).", "ωB97X-D3(BJ) relaxations and vibrations, and single points in four functionals, in PySCF, 4 runs (1 to 5 atoms): 4 to 32 s each on 4 vCPUs (AMD EPYC).", "search for a reaction's path, with the learned potential OrbMol-v2 (6 atoms): 62 s on 16 vCPUs (AMD EPYC).", "ωB97X-D3(BJ) single points along a path, in PySCF (6 atoms): 123 s on 4 vCPUs (Intel Xeon).", "CCSD(T) in a triple-zeta basis, and MP2 in that and a quadruple-zeta one, in PySCF, 4 runs (1 to 5 atoms): 4 to 65 s each on 4 vCPUs (AMD EPYC)."]}